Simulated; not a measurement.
{"formula": "Cs2TiTe2Se", "space_group": "P-1", "property": "Bader charges", "method": {"name": "r²SCAN+rVV10, with Bader's analysis of the density", "program": "our DFT code", "known_error": "In our tests on over 100 crystals, our DFT code's and VASP's mean charges of an element differed by 0.01 e in the median, and by about 0.3 e at most, in perchlorates, where our DFT code's match a calculation with all the electrons."}, "notes": ["A Bader charge is not an oxidation state: in a salt it's usually smaller, and in an alloy it also counts how the atoms share the space.", "Our own script averages the atoms' charges, and gives any maximum of the density on a bond between two like atoms of a non-metal or metalloid to those atoms.", "The values leave out spin–orbit coupling.", "The remaining notes are on the crystal's structure and ground state.", "Without spin–orbit coupling, a narrow gap in r²SCAN+rVV10 of a compound of Sb, Te, Hg or Tl can be too wide as well as too narrow."], "structure": {"cell": {"a": 7.713, "b": 8.193, "c": 9.503, "alpha": 73.83, "beta": 70.59, "gamma": 68.42}, "sites": [["Cs", "2i", 0.0808, 0.1799, 0.1589], ["Cs", "2i", 0.3639, 0.5473, 0.3166], ["Ti", "2i", 0.3772, 0.0477, 0.6699], ["Te", "2i", 0.1485, 0.3527, 0.7282], ["Te", "2i", 0.3931, 0.8214, 0.9145], ["Se", "2i", 0.3048, 0.9328, 0.4894]], "relaxed_in": "r²SCAN+rVV10", "starting_structure": "a guess, made by putting other elements into another crystal's structure, and relaxing or resizing it with learned potentials"}, "values": {"mean_charges_e": {"Cs": 0.79, "Ti": 1.57, "Te": -1.03, "Se": -1.08}, "mean_basin_volumes_Å3": {"Cs": 41.4, "Ti": 12.1, "Te": 58.9, "Se": 43.0}}, "ground_state": {"method": "r²SCAN+rVV10", "program": "our DFT code", "energy_above_hull_meV_per_atom": 32, "magnetic_order": "none"}, "run_times": {"this_property": ["Our DFT code, r²SCAN+rVV10 single point with Bader charges (12 atoms, 80 k-points): 16 s on 16 vCPUs (AMD EPYC)."]}}